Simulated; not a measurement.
{"formula": "Ti2Au3", "space_group": "P4/nmm", "property": "orbital make-up of the electronic states", "method": {"name": "r²SCAN, with Löwdin's projections of the states", "program": "our DFT code", "known_error": "In our tests on 61 crystals, our DFT code and VASP agreed within 0.05 eV on a centre and 1 point on a share nine times in ten, but another choice of orbitals often changes a share by 10 to 60% of itself, and typically moves a centre by 0.1 eV, or by 0.3 for an early metal's d and 0.7 for a metal's p."}, "notes": ["Our DFT code projects the states on free atoms' orbitals, made orthogonal by Löwdin's method, and our own script averages over energy, so counts and shares are approximate.", "A shell's centre is the mean energy of the middle 80% of its filled states, over all its element's atoms, and its marks are the means around their 10% and 90% points. Its count includes its share of the bonds, so a formally empty shell has one too.", "Energies are from the Fermi level, and states are counted down to −12 eV, or −17 for Ti 3d. A shell may have gaps between its marks, so its centre is a mean and needn't be a level. Weight in a distant band can pull a mark far out, and the centre too.", "Densities of states are of both spins, and are converged to about 5%, except beside narrow peaks and in dips. Those at the Fermi level are averaged over about 0.1 eV, so beside a steep edge they take in its tail.", "The rest of the states lies in shells that aren't named, such as most elements' outer s, or in no orbital, as between the atoms. Most metals' empty p shells aren't projected on, so their neighbours' counts and shares take in part of that weight.", "These states are calculated without spin–orbit coupling, which would split Au 5d.", "The remaining notes are on the crystal's structure and ground state.", "r²SCAN can give a metal moments that are too large, or that the real one lacks, and can choose the wrong order."], "caution": "The crystal's structure or ground state is in some doubt; see the notes after the results.", "values": {"filled_shells": {"Ti 3d": {"electrons_per_atom": 2.9, "centre_eV": -1.82, "lower_mark_eV": -5.8, "upper_mark_eV": -0.3}, "Au 5d": {"electrons_per_atom": 9.6, "centre_eV": -5.21, "lower_mark_eV": -6.7, "upper_mark_eV": -3.5}}, "states_at_the_fermi_level_per_eV_per_atom": 0.43, "mean_states_per_eV_per_atom_in_ranges_from_the_fermi_level": {"−1.5 to 0 eV": 0.65, "−0.3 to 0 eV": 0.55, "0 to 0.3 eV": 0.42, "0 to 1.5 eV": 1.05}, "shares_at_the_fermi_level_percent": {"Ti 3d": 73, "Au 5d": 7, "the rest": 20}, "states_at_the_fermi_level_per_eV_per_atom_of_its_element": {"Ti 3d": 0.78, "Au 5d": 0.048}}, "structure": {"origin_choice": 2, "cell": {"a": 3.39, "c": 14.664}, "sites": [["Ti", "2c", 0.25, 0.25, 0.056], ["Ti", "2c", 0.25, 0.25, 0.6486], ["Au", "2c", 0.25, 0.25, 0.2549], ["Au", "2c", 0.25, 0.25, 0.4487], ["Au", "2c", 0.25, 0.25, 0.8525]], "relaxed_in": "r²SCAN", "starting_structure": "a guess, made by putting other elements into another crystal's structure, and relaxing or resizing it with learned potentials"}, "ground_state": {"method": "r²SCAN", "program": "our DFT code", "energy_above_hull_meV_per_atom": 8, "magnetic_order": "antiferromagnetic"}, "notes_on_the_results": {"notes": ["Within 1.5 eV of the Fermi level the density of states, per eV and atom and averaged over about 0.1 eV, is highest (1.80) at +1.20 eV. Within 1.5 eV of the Fermi level it is lowest (0.42) at +0.05 eV.", "The remaining notes are on the crystal's structure and ground state.", "Learned potentials relaxed some other structures of this formula and put them higher, and DFT didn't calculate them, so one may still be lower."]}, "run_times": {"this_property": ["Our DFT code, r²SCAN single point with density of states (20 atoms, 363 k-points, 1,083-point k-mesh for the density of states, spin-polarised): 77 s on 16 vCPUs (AMD EPYC)."]}}